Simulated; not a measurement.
{"material": "I4/mmm Ba₂SnO₄(001) on C2/m Al₂O₃(100)", "family": "junctions of semiconductors and insulators", "design": {"substrate": "Al2O3 C2/m", "film": "Ba2SnO4", "fit": 1}, "method": "One abrupt interface between two stoichiometric slabs in vacuum, at 0 K, with the film strained to the substrate. Indices are on the axes of each space group's standard setting. Each crystal was relaxed beforehand in r²SCAN+rVV10 in VASP. The learned potential PET-MAD ranked its faces and endings, and with D3 chose the arrangement, and but for magnetic metals and some other magnets set the film's thinning and inner displacements and each slab's far face, which DFT holds as they are. r²SCAN+rVV10 in our DFT code (PAW, 480 eV, dipole correction) relaxed up to 6 Å on each side of the interface, and the same atoms of each slab alone, for up to three pairs of endings. The values are those of the pair with the highest work of separation less the cost of its two cuts, which is the potential's less what the bare slabs gain in DFT. Band edges are those of the unstrained bulk crystals in HSE06, plus any spin–orbit shift from r²SCAN in VASP, lined up by the atoms' potentials in each slab's middle, and followed to the interface along any field there.", "check_against_measurements": {"summary": "The valence offsets were compared with published measurements on 103 pairs, whatever face was measured, and the conduction offsets on 40, many of them derived from measured gaps. They were 0.91 and 0.93 eV off (root mean square). Half of the valence offsets were within 0.38 eV, but 19 missed by over 1 eV, and the worst by 3.9 eV. Sorted afterwards, those with a face that is said to be made neutral by a partly filled plane, or with a warning of a field, did no better than predicting no change, and those with a gap of over 6 eV were about 1.2 eV off. The work and the dipole are unchecked. About a fifth of the library was added after this comparison: most of its magnets, ordered alloys and semimetals, every crystal of over 24 atoms, and those with Pr, Nd or a noble gas.", "properties": {"valence offset": {"bar": "missed, with a mean error in a change of 0.92 eV, against a bar of 0.35 and 1.76 for predicting no change", "least_change_taken_as_resolved": "0.95 eV"}, "conduction offset": {"bar": "missed, with a mean error in a change of 0.70 eV, against a bar of 0.35 and 1.42 for predicting no change", "least_change_taken_as_resolved": "0.95 eV"}}}, "known_limit": "Our DFT code often warns that a k-mesh, which is shifted off Γ, lacks the crystal's symmetry. For 107 bulk crystals with that warning, the HSE06 gaps were within 0.1 eV of VASP's. Its effect on the slabs is untested.", "warnings": ["Nothing tests how far the two crystals would react in time, or whether this interface could be grown. Other faces, endings or oxygen contents can give very different values."], "substrate": {"formula": "Al2O3", "space_group": "C2/m", "lattice_lengths_A": [11.754, 2.903, 5.61], "face": "(100)", "cells_in_the_ending": 1, "outer_planes_before_relaxing": "AlO₂, Al at 0.9 Å, O₂ at 2.0 Å", "on_the_relaxed_bare_face": "each element's outermost atom lies at a depth of 0.0 Å for O and 0.3 Å for Al", "hse06_gap_eV": 6.64, "r2scan_rvv10_gap_without_spin_orbit_coupling_eV": 5.57, "spin_orbit_coupling_included": false, "bare_ionisation_energy_eV": 7.94, "bare_electron_affinity_eV": 1.3}, "film": {"formula": "Ba2SnO4", "space_group": "I4/mmm", "lattice_lengths_A": [4.144, 4.144, 13.277], "face": "(001)", "cells_in_the_ending": 1, "outer_planes_before_relaxing": "BaO, SnO₂ at 2.1 Å", "on_the_relaxed_bare_face": "each element's outermost atom lies at a depth of 0.0 Å for O, 0.1 Å for Ba and 2.1 Å for Sn", "note": "The lattice lengths are the unstrained crystal's, and the bare levels the strained film's.", "hse06_gap_eV": 4.42, "r2scan_rvv10_gap_without_spin_orbit_coupling_eV": 3.47, "spin_orbit_coupling_included": true, "bare_ionisation_energy_eV": 4.7, "bare_electron_affinity_eV": 0.28}, "fit": "2 cells of Ba₂SnO₄(001) on 2 of Al₂O₃(100), with [110] along [001], in 32.6 Å² and 122 atoms; the film is strained by −0.9% and −4.3% in the plane and +2.2% along its normal", "values": {"valence_offset_eV": 0.52, "conduction_offset_eV": -1.7, "work_of_separation_J_per_m2": 0.74, "shortest_distance_across_A": 1.93, "interface_dipole_eV": -2.72, "alignment": "straddling (type I), with the lower conduction edge in Ba₂SnO₄ and the higher valence edge in Ba₂SnO₄"}, "standard_errors": {}, "definitions": {"valence_offset_eV": "The film's valence edge less the substrate's.", "conduction_offset_eV": "The film's conduction edge less the substrate's.", "work_of_separation_J_per_m2": "The energy to part the interface into two relaxed slabs, with the film still strained.", "shortest_distance_across_A": "The shortest distance between an atom of the substrate and one of the film.", "interface_dipole_eV": "How far joining raises the film's levels against the substrate's, from where a common vacuum level puts them."}, "search": ["the learned potential PET-MAD, with D3's dispersion, relaxed 32 placings, and has a work of separation of 0.80 J/m² for this one", "Al₂O₃ ends, before relaxing and in one cell of its face, in AlO₂, Al at 0.9 Å, O₂ at 2.0 Å", "Ba₂SnO₄ ends, before relaxing and in one cell of its face, in BaO, SnO₂ at 2.1 Å"], "other_endings": [], "bonding": "shortest distance across 1.93 Å (O–Al, the film's atom first); contacts within 1.17 times their covalent radii and 0.7 Å of both atoms' shortest: O–Al 3.1 per nm² at 1.93 Å, Ba–Al 9.2 per nm² at 2.93–3.56 Å, Ba–O 24.6 per nm² at 3.13–3.20 Å", "structure": {"cell_A": [[0.0, 5.61, 0.0], [-5.806, 0.0, 0.0], [0.0, 0.0, 56.0]], "symbols": "O O Al Al O O Al Al O O O O Al Al O O Al Al O O O O Al Al O O Al Al O O O O Al Al O O Al Al O O O O Al Al O O Al Al O O O O Al Al O O Al Al O O O O Al Al O O Al Al O O O O Al Al O O Al Al O O O Ba Sn O O Ba O O Ba Sn O O Ba O O Ba Sn O O Ba O O Ba Sn O O Ba O O Ba Sn O O Ba O O Ba Sn O O Ba O", "substrate_atoms": 80, "positions_from_the_learned_potential_A": [[-1.45, 1.14, 7.44], [-1.45, 4.31, 7.47], [-2.9, 5.53, 7.7], [-1.45, 2.72, 8.28], [-2.9, 2.7, 9.29], [-2.9, 5.56, 9.52], [-1.45, 5.52, 10.48], [-2.9, 2.8, 11.18], [-1.45, 3.97, 11.27], [-1.45, 1.45, 11.37], [-2.9, 2.64, 13.12], [-0.0, 0.11, 13.25], [-1.45, 1.28, 13.29], [-2.9, 4.16, 14.06], [-1.45, 4.11, 15.04], [-1.45, 1.41, 15.15], [-2.9, 1.36, 16.13], [-1.45, 4.23, 16.9], [-2.9, 5.41, 16.94], [-0.0, 2.88, 17.07], [-1.45, 4.06, 18.82], [-1.45, 1.53, 18.95], [-2.9, 2.71, 18.99], [-1.45, 5.59, 19.76], [-2.9, 5.54, 20.74], [-2.9, 2.83, 20.85], [-1.45, 2.78, 21.83], [-2.9, 0.05, 22.6], [-1.45, 1.23, 22.64], [-1.45, 4.31, 22.77], [-2.91, 5.48, 24.53], [-5.8, 2.97, 24.64], [-1.45, 4.13, 24.69], [-2.95, 1.41, 25.43], [-1.45, 1.38, 26.32], [-1.45, 4.24, 26.58], [-0.01, 4.22, 27.59], [-1.45, 1.41, 28.06], [-0.04, 2.66, 28.47], [-0.04, 0.16, 28.5], [-4.35, 1.14, 7.44], [-4.35, 4.31, 7.47], [-5.81, 5.53, 7.7], [-4.35, 2.72, 8.28], [-5.81, 2.7, 9.29], [-5.8, 5.56, 9.52], [-4.35, 5.52, 10.48], [-5.8, 2.8, 11.18], [-4.35, 3.97, 11.27], [-4.35, 1.45, 11.37], [-5.81, 2.64, 13.12], [-2.9, 0.11, 13.25], [-4.35, 1.28, 13.29], [0.0, 4.16, 14.06], [-4.35, 4.11, 15.04], [-4.35, 1.41, 15.15], [0.0, 1.36, 16.13], [-4.35, 4.23, 16.9], [0.0, 5.41, 16.94], [-2.9, 2.88, 17.07], [-4.35, 4.06, 18.82], [-4.35, 1.53, 18.95], [0.0, 2.71, 18.99], [-4.35, 5.59, 19.76], [0.0, 5.54, 20.74], [0.0, 2.83, 20.85], [-4.35, 2.78, 21.83], [0.0, 0.05, 22.6], [-4.35, 1.23, 22.64], [-4.35, 4.31, 22.77], [-5.8, 5.48, 24.53], [-2.91, 2.97, 24.64], [-4.35, 4.15, 24.71], [-5.75, 1.41, 25.43], [-4.35, 1.38, 26.47], [-4.35, 4.24, 26.61], [-2.89, 4.22, 27.58], [-4.35, 1.41, 28.69], [-2.86, 2.66, 28.47], [-2.86, 0.16, 28.5], [-1.45, 4.22, 48.56], [-4.35, 4.22, 48.5], [-1.45, 4.22, 46.49], [-5.8, 2.81, 46.49], [-5.8, 0.01, 46.49], [-4.35, 4.22, 44.49], [-1.45, 4.22, 44.39], [-4.35, 4.21, 41.83], [-1.45, 4.22, 41.72], [-4.35, 4.21, 39.72], [-5.8, 0.01, 39.72], [-5.8, 2.81, 39.72], [-1.45, 4.22, 37.71], [-4.35, 4.21, 37.62], [-1.45, 4.22, 35.02], [-4.35, 4.22, 34.94], [-1.45, 4.21, 32.94], [-5.77, 2.8, 32.95], [-5.78, 0.03, 32.94], [-4.35, 4.22, 30.84], [-1.45, 4.21, 30.96], [-4.35, 1.41, 48.56], [-1.44, 1.41, 48.5], [-4.35, 1.41, 46.49], [-2.9, 0.01, 46.49], [-2.9, 2.81, 46.49], [-1.45, 1.41, 44.49], [-4.35, 1.41, 44.39], [-1.45, 1.41, 41.83], [-4.35, 1.41, 41.72], [-1.45, 1.41, 39.72], [-2.9, 2.81, 39.72], [-2.9, 0.01, 39.72], [-4.35, 1.41, 37.71], [-1.45, 1.41, 37.62], [-4.35, 1.41, 35.08], [-1.45, 1.41, 34.96], [-4.35, 1.41, 32.98], [-2.92, 0.02, 32.94], [-2.92, 2.79, 32.95], [-1.44, 1.41, 31.0], [-4.35, 1.42, 30.59]], "relaxed_positions_A": [[-1.45, 1.14, 7.44], [-1.45, 4.31, 7.47], [-2.9, 5.53, 7.7], [-1.45, 2.72, 8.28], [-2.9, 2.7, 9.29], [-2.9, 5.56, 9.52], [-1.45, 5.52, 10.48], [-2.9, 2.8, 11.18], [-1.45, 3.97, 11.27], [-1.45, 1.45, 11.37], [-2.9, 2.64, 13.12], [0.0, 0.11, 13.25], [-1.45, 1.28, 13.29], [-2.9, 4.16, 14.06], [-1.45, 4.11, 15.04], [-1.45, 1.41, 15.15], [-2.9, 1.36, 16.13], [-1.45, 4.23, 16.9], [-2.9, 5.41, 16.94], [0.0, 2.88, 17.07], [-1.45, 4.06, 18.82], [-1.45, 1.53, 18.95], [-2.9, 2.71, 18.99], [-1.45, 5.59, 19.76], [-2.9, 5.54, 20.74], [-2.9, 2.83, 20.85], [-1.45, 2.78, 21.83], [-2.9, 0.05, 22.6], [-1.45, 1.23, 22.64], [-1.45, 4.31, 22.77], [-2.91, 5.48, 24.53], [-5.8, 2.97, 24.65], [-1.45, 4.13, 24.7], [-2.96, 1.41, 25.44], [-1.45, 1.37, 26.33], [-1.45, 4.24, 26.58], [-0.01, 4.22, 27.59], [-1.45, 1.4, 28.07], [-0.04, 2.65, 28.47], [-0.04, 0.16, 28.5], [-4.35, 1.14, 7.44], [-4.35, 4.31, 7.47], [-5.81, 5.53, 7.7], [-4.35, 2.72, 8.28], [-5.81, 2.7, 9.29], [-5.8, 5.56, 9.52], [-4.35, 5.52, 10.48], [-5.8, 2.8, 11.18], [-4.35, 3.97, 11.27], [-4.35, 1.45, 11.37], [-5.81, 2.64, 13.12], [-2.9, 0.11, 13.25], [-4.35, 1.28, 13.29], [0.0, 4.16, 14.06], [-4.35, 4.11, 15.04], [-4.35, 1.41, 15.15], [0.0, 1.36, 16.13], [-4.35, 4.23, 16.9], [0.0, 5.41, 16.94], [-2.9, 2.88, 17.07], [-4.35, 4.06, 18.82], [-4.35, 1.53, 18.95], [0.0, 2.71, 18.99], [-4.35, 5.59, 19.76], [0.0, 5.54, 20.74], [0.0, 2.83, 20.85], [-4.35, 2.78, 21.83], [0.0, 0.05, 22.6], [-4.35, 1.23, 22.64], [-4.35, 4.31, 22.77], [-5.8, 5.48, 24.53], [-2.91, 2.97, 24.65], [-4.36, 4.14, 24.72], [-5.75, 1.41, 25.44], [-4.36, 1.38, 26.48], [-4.35, 4.23, 26.62], [-2.89, 4.22, 27.59], [-4.35, 1.4, 28.67], [-2.86, 2.65, 28.47], [-2.86, 0.16, 28.5], [-1.45, 4.21, 48.55], [-4.35, 4.22, 48.49], [-1.45, 4.21, 46.48], [-5.8, 2.81, 46.48], [-5.8, 0.01, 46.48], [-4.35, 4.22, 44.48], [-1.45, 4.22, 44.38], [-4.35, 4.21, 41.82], [-1.45, 4.21, 41.72], [-4.35, 4.21, 39.71], [-5.8, 0.01, 39.71], [-5.8, 2.81, 39.71], [-1.45, 4.21, 37.71], [-4.35, 4.21, 37.61], [-1.45, 4.22, 35.01], [-4.35, 4.21, 34.93], [-1.45, 4.21, 32.93], [-5.78, 2.8, 32.94], [-5.78, 0.02, 32.93], [-4.35, 4.22, 30.83], [-1.45, 4.21, 30.95], [-4.35, 1.41, 48.55], [-1.44, 1.41, 48.49], [-4.35, 1.41, 46.48], [-2.9, 0.01, 46.48], [-2.9, 2.81, 46.48], [-1.45, 1.41, 44.48], [-4.35, 1.41, 44.38], [-1.45, 1.41, 41.82], [-4.35, 1.41, 41.72], [-1.45, 1.41, 39.71], [-2.9, 2.81, 39.71], [-2.9, 0.01, 39.71], [-4.35, 1.41, 37.71], [-1.45, 1.41, 37.61], [-4.35, 1.41, 35.06], [-1.45, 1.41, 34.95], [-4.35, 1.41, 32.96], [-2.92, 0.02, 32.93], [-2.92, 2.79, 32.94], [-1.45, 1.41, 31.0], [-4.35, 1.42, 30.6]], "largest_force_eV_per_A": 0.074}, "run_times": ["structure search with the learned potential PET-MAD and D3 (122 atoms): 286 s on 16 vCPUs (AMD EPYC).", "r²SCAN+rVV10 potentials and edges of a bulk crystal in our DFT code, 2 runs (7 to 10 atoms): 5 s each on 16 vCPUs (AMD EPYC, Intel Xeon).", "HSE06 band edges of a bulk crystal in our DFT code, 2 runs (7 to 10 atoms): 8 to 27 s each on 16 vCPUs (Intel Xeon).", "r²SCAN+rVV10 relaxation of a slab in our DFT code, 3 runs (42 to 122 atoms): 41 to 291 s each on 16 vCPUs (AMD EPYC).", "r²SCAN+rVV10 single point of a slab in our DFT code, 3 runs (42 to 122 atoms): 34 to 100 s each on 16 vCPUs (AMD EPYC, Intel Xeon)."]}